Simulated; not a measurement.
{"series": "Adsorption of aromatic rings on Si(100)-(2×1), with one Cl on each dimer atom", "what_changes": "the ring", "about": "These values are gathered from the members' own records, and the series may have further members that aren't given here. A pair of members is compared in the methods that have both. The methods disagree on it if two put it in opposite orders, each by more than any stated margin, and it's otherwise too close to tell if one is within that margin. Signs are counted likewise. A percentage is null where the mean size is within the margin. Agreement between methods doesn't show that they're right.", "quantities": [{"quantity": "adsorption energy, in eV", "methods_and_checks": ["Plane-wave PAW DFT, with one adsorbate in a periodic slab's cell. A learned potential proposed the poses, r²SCAN+rVV10 relaxed the best, and the other functionals took its lowest structure, which they relaxed again on metals and left as it was elsewhere, so another form may be lower in them. Each value is for the lowest structure found in which the adsorbate stays whole, counted from the clean slab and the free adsorbate, and is negative for binding. A member that reacted in every start, or in effect in its lowest structure, is missing. Reactions weren't searched for and no barrier was calculated, so a member with no remark on a lower product may be only metastable too. Members can also differ in their cell, as each one's coverage shows, and unlike surfaces in their slab's thickness and in how fully they're ended."], "members": [{"member": "C6H6", "note": "0.8 per nm²; no bond to the surface; its class is unchecked against measurements", "r²SCAN+rVV10": -0.29, "rev-vdW-DF2": -0.26, "RPBE-D3": -0.27, "HSE06-D3": -0.33, "ωB97M-V": -0.32}, {"member": "pyridine", "note": "0.8 per nm²; no bond to the surface; its class is unchecked against measurements", "r²SCAN+rVV10": -0.3, "rev-vdW-DF2": -0.27, "RPBE-D3": -0.28, "HSE06-D3": -0.33, "ωB97M-V": -0.33}, {"member": "pyrrole", "note": "0.8 per nm²; no bond to the surface; its class is unchecked against measurements", "r²SCAN+rVV10": -0.3, "rev-vdW-DF2": -0.27, "RPBE-D3": -0.28, "HSE06-D3": -0.3, "ωB97M-V": -0.29}, {"member": "thiophene", "note": "0.8 per nm²; no bond to the surface; its class is unchecked against measurements", "r²SCAN+rVV10": -0.28, "rev-vdW-DF2": -0.25, "RPBE-D3": -0.26, "HSE06-D3": -0.31, "ωB97M-V": -0.3}, {"member": "imidazole", "note": "0.8 per nm²; N bonded to the surface's Si at 1.83 Å, with 1 Si–Cl bond of the slab opened; its class is unchecked against measurements", "r²SCAN+rVV10": -0.51, "rev-vdW-DF2": -0.5, "RPBE-D3": -0.13, "HSE06-D3": -0.53, "ωB97M-V": -0.68}, {"member": "triazole", "note": "0.8 per nm²; no bond to the surface; its class is unchecked against measurements", "r²SCAN+rVV10": -0.28, "rev-vdW-DF2": -0.24, "RPBE-D3": -0.24, "HSE06-D3": -0.28, "ωB97M-V": -0.29}, {"member": "benzotriazole", "note": "0.8 per nm²; no bond to the surface; its class is unchecked against measurements", "r²SCAN+rVV10": -0.43, "rev-vdW-DF2": -0.39, "RPBE-D3": -0.39, "HSE06-D3": -0.45, "ωB97M-V": -0.47}], "agreement": {"margin": 0.05, "all methods": {"on_each_member's_sign": {"agree": 7, "disagree": 0}, "on_each_pair's_order": {"agree": 5, "disagree": 6, "too_close_to_tell": 10}}, "rev-vdW-DF2 against r²SCAN+rVV10": {"on_each_member's_sign": {"agree": 7, "disagree": 0}, "on_each_pair's_order": {"agree": 11, "disagree": 0, "too_close_to_tell": 10}, "mean_difference": 0.03, "mean_absolute_difference_as_percent_of_the_mean_size": 8.8, "mean_absolute_difference_in_changes_between_members_as_percent_of_their_mean_size": 11.0}, "RPBE-D3 against r²SCAN+rVV10": {"on_each_member's_sign": {"agree": 7, "disagree": 0}, "on_each_pair's_order": {"agree": 5, "disagree": 6, "too_close_to_tell": 10}, "mean_difference": 0.0771, "mean_absolute_difference_as_percent_of_the_mean_size": 22.6, "mean_absolute_difference_in_changes_between_members_as_percent_of_their_mean_size": 114.0}, "HSE06-D3 against r²SCAN+rVV10": {"on_each_member's_sign": {"agree": 7, "disagree": 0}, "on_each_pair's_order": {"agree": 11, "disagree": 0, "too_close_to_tell": 10}, "mean_difference": -0.02, "mean_absolute_difference_as_percent_of_the_mean_size": 5.9, "mean_absolute_difference_in_changes_between_members_as_percent_of_their_mean_size": 19.0}, "ωB97M-V against r²SCAN+rVV10": {"on_each_member's_sign": {"agree": 7, "disagree": 0}, "on_each_pair's_order": {"agree": 11, "disagree": 0, "too_close_to_tell": 10}, "mean_difference": -0.0414, "mean_absolute_difference_as_percent_of_the_mean_size": 13.0, "mean_absolute_difference_in_changes_between_members_as_percent_of_their_mean_size": 61.0}}}]}